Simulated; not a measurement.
{"material": "amorphous Si₉₂Mg₈ oxide", "family": "silicate, aluminate and oxynitride glasses", "design": {"Al": 0, "Mg": 8, "Sr": 0, "La": 0, "Y": 0, "Sc": 0, "Ta": 0, "Ti": 0, "nitrogen": 0}, "nominal_atomic_percent": {"Si": 31.51, "Mg": 2.74, "O": 65.75}, "method": "One small cell of this glass, which a learned potential quenched from the melt. r²SCAN in the DFT code relaxed the atoms without spin, in a cell whose volume the potential had set, and HSE06 was run on the result. A gap lies between a cell's highest filled and lowest empty levels at Γ, so tail and defect states count. The formation energy is from the elements' crystals and O₂ and N₂ molecules, with no correction. The quench is many orders of magnitude faster than any real melt's, and the glass has no hydrogen or pores, so a deposited film may be denser or lighter. This composition may crystallise or unmix when it is really melted.", "check_against_measurements": "None of these values has been checked against measurements.", "atoms_in_the_cell": {"Mg": 2, "O": 52, "Si": 25}, "shows_crystalline_order": false, "formation_energy_ev_per_atom": -2.94, "r2scan_gap_ev": 5.263, "hse06_gap_ev": 6.35, "relaxation": {"converged": true, "steps": 4, "energy_change_ev": -0.054, "largest_force_left_ev_per_angstrom": 0.065}, "structure_from_the_learned_potential": {"cubic_cell_side_angstrom": 10.559, "positions_angstrom": {"Mg": [[6.458, 1.413, 10.544], [5.548, 3.26, 7.449]], "O": [[8.906, 4.277, 9.56], [4.388, 4.146, 0.539], [9.405, 7.353, 2.585], [8.708, 5.663, 7.338], [5.753, 2.628, 5.239], [0.095, 7.309, 0.237], [2.122, 7.776, 9.167], [2.704, 9.214, 4.358], [8.229, 6.534, 4.903], [0.273, 3.233, 4.882], [3.948, 6.351, 6.61], [4.393, 1.477, 10.559], [9.023, 2.907, 2.95], [10.088, 9.606, 1.273], [1.065, 10.118, 7.142], [2.649, 0.593, 8.879], [1.776, 2.085, 6.786], [5.792, 6.094, 1.621], [7.939, 0.327, 0.292], [0.982, 2.105, 2.667], [4.923, 8.663, 5.625], [4.114, 7.719, 2.762], [3.893, 9.333, 10.412], [0.4, 5.72, 8.787], [5.531, 6.021, 4.259], [9.107, 10.12, 6.746], [6.58, 4.691, 6.126], [4.836, 0.3, 4.201], [7.305, 3.213, 0.901], [10.344, 1.545, 0.487], [6.686, 4.097, 3.379], [2.448, 6.515, 4.408], [6.833, 7.944, 3.107], [6.758, 2.727, 8.992], [6.649, 1.615, 2.869], [1.416, 7.989, 2.422], [4.044, 4.299, 4.967], [8.831, 9.054, 4.408], [1.864, 4.734, 6.274], [9.848, 0.87, 4.451], [6.552, 7.139, 6.942], [7.306, 0.526, 5.192], [2.17, 0.423, 0.945], [10.273, 8.111, 8.192], [6.449, 5.206, 9.846], [2.145, 2.873, 0.242], [3.492, 0.176, 6.426], [4.562, 8.29, 8.191], [3.957, 3.283, 8.619], [9.984, 10.413, 9.231], [10.329, 3.589, 7.432], [4.222, 6.654, 10.193]], "Si": [[7.55, 6.034, 6.299], [3.076, 5.491, 5.523], [1.255, 1.781, 1.093], [6.112, 1.273, 4.394], [8.312, 7.693, 3.746], [5.546, 6.952, 2.959], [0.953, 3.403, 6.341], [9.505, 0.158, 0.197], [5.7, 4.361, 4.69], [10.306, 2.254, 3.723], [4.999, 7.577, 6.817], [2.236, 0.645, 7.309], [8.783, 10.44, 5.195], [7.402, 3.882, 9.928], [10.53, 8.089, 1.656], [3.263, 0.247, 10.329], [3.665, 3.023, 10.157], [3.962, 9.876, 5.143], [9.727, 4.821, 8.268], [10.221, 9.691, 7.829], [5.18, 5.54, 0.26], [2.646, 7.842, 3.471], [0.593, 7.243, 9.258], [3.684, 7.988, 9.496], [7.471, 2.991, 2.534]]}}, "structure_relaxed_by_dft": {"cubic_cell_side_angstrom": 10.559, "positions_angstrom": {"Mg": [[6.464, 1.389, 10.545], [5.55, 3.221, 7.447]], "O": [[8.903, 4.264, 9.55], [4.393, 4.13, 0.531], [9.411, 7.362, 2.584], [8.685, 5.663, 7.331], [5.76, 2.611, 5.245], [0.092, 7.334, 0.236], [2.114, 7.775, 9.169], [2.701, 9.224, 4.349], [8.228, 6.535, 4.895], [0.287, 3.231, 4.88], [3.946, 6.35, 6.596], [4.403, 1.464, 10.547], [9.029, 2.894, 2.959], [10.094, 9.62, 1.288], [1.051, 10.133, 7.151], [2.653, 0.597, 8.881], [1.785, 2.104, 6.792], [5.789, 6.08, 1.635], [7.942, 0.327, 0.321], [0.997, 2.093, 2.671], [4.906, 8.669, 5.619], [4.125, 7.73, 2.757], [3.888, 9.324, 10.405], [0.383, 5.735, 8.786], [5.517, 6.029, 4.275], [9.094, 10.129, 6.758], [6.575, 4.685, 6.121], [4.836, 0.301, 4.205], [7.308, 3.195, 0.911], [10.344, 1.554, 0.496], [6.69, 4.101, 3.388], [2.476, 6.52, 4.39], [6.836, 7.936, 3.109], [6.744, 2.715, 9.018], [6.653, 1.614, 2.876], [1.425, 7.999, 2.419], [4.044, 4.278, 4.964], [8.827, 9.058, 4.411], [1.876, 4.75, 6.258], [9.846, 0.872, 4.459], [6.541, 7.144, 6.921], [7.303, 0.525, 5.195], [2.165, 0.412, 0.943], [10.265, 8.125, 8.191], [6.456, 5.194, 9.861], [2.16, 2.854, 0.23], [3.485, 0.179, 6.423], [4.548, 8.292, 8.176], [3.966, 3.266, 8.607], [9.976, 10.419, 9.247], [10.341, 3.615, 7.421], [4.223, 6.642, 10.193]], "Si": [[7.531, 6.04, 6.278], [3.095, 5.495, 5.498], [1.26, 1.774, 1.095], [6.116, 1.267, 4.392], [8.315, 7.697, 3.741], [5.546, 6.955, 2.968], [0.967, 3.419, 6.335], [9.502, 0.169, 0.214], [5.695, 4.361, 4.691], [10.317, 2.245, 3.725], [4.987, 7.574, 6.799], [2.228, 0.651, 7.317], [8.786, 10.445, 5.202], [7.4, 3.87, 9.938], [10.537, 8.107, 1.659], [3.263, 0.246, 10.332], [3.674, 3.015, 10.14], [3.952, 9.881, 5.138], [9.715, 4.833, 8.263], [10.211, 9.706, 7.842], [5.186, 5.525, 0.27], [2.656, 7.851, 3.462], [0.578, 7.262, 9.257], [3.679, 7.978, 9.492], [7.476, 2.987, 2.542]]}}, "run_times": ["a learned potential's quench at 7 K/ps in LAMMPS, 4 melts to a run, 4 runs (400 atoms): 4,184 to 5,241 s each on 4 vCPUs (AMD EPYC).", "a learned potential's quench of 6 small cells in LAMMPS (79 atoms): 211 s on 4 vCPUs (AMD EPYC).", "r²SCAN relaxation, 6 runs (79 to 81 atoms): 16 to 62 s each on 16 vCPUs (AMD EPYC).", "r²SCAN single point, 6 runs (79 to 81 atoms): 5 to 10 s each on 16 vCPUs (AMD EPYC, Intel Xeon).", "HSE06 single point, 6 runs (79 to 81 atoms): 14 to 28 s each on 16 vCPUs (AMD EPYC)."]}